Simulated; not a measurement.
{"material": "a (111) superlattice of perovskite SrTiO₃ and SrZrO₃, with 3 and 1 planes of cations in turn, stress-free", "wanted": "its energy against competing phases", "series": ["a (111) superlattice of perovskite SrTiO₃ and another oxide, with 3 and 1 planes of cations in turn, stress-free: that oxide changes", "a (111) superlattice of perovskite SrTiO₃ and SrZrO₃, stress-free: the number of planes of each changes", "a (hkl) superlattice of perovskite SrTiO₃ and SrZrO₃, with 3 and 1 planes of cations in turn, stress-free: the layers' plane changes"], "method": "Plane-wave PAW DFT in VASP 6.6.1 (a patched build, r10 and r13), at 0 K and without spin, in a neutral periodic cell, Sr₈Ti₆Zr₂O₂₄. It has a cutoff of 600 eV, mostly the GW potentials, a correction for Pulay stress, and 8 k-points, moved a quarter of a step off Γ. The learned potential PET-MAD searched for distortions from 34 shaken starts, and PBEsol relaxed its lowest 3 minima and went on from the lowest. Each functional relaxed the atoms and the lattice itself, and went on downhill wherever a vibration at Γ was unstable, alone or with a strain, whose stiffness was taken from the learned potential. So only distortions with this cell's period were tried. Each other phase has its own search and relaxations, in a cell and on a k-mesh of its own. HSE06's energies are for the r²SCAN+rVV10 structures, as PBEsol's on a fine k-mesh plus the hybrid's change from it on a coarse one.", "definitions": "A formula unit is that of the undoped host, SrTiO₃, with its share of any added or missing atoms. Energies have no zero-point or thermal part, and no surfaces. A cell's framework is the bonds of the cations on Ti's sites, up to 1.3 times each one's mean length. The cell counts as its phase while it keeps most of the ideal framework's bonds, gains few others, and keeps roughly its shape, so it may be tilted, distorted, or rebuilt around a dopant. Coordinations are Hoppe's effective ones. Other compounds of these elements, which weren't tried, may lie lower.", "known_errors": ["These energies have no check against measurements for such oxides.", "No superlattice has a check against measurements.", "In four cases, finer k-meshes moved these energies by up to 1.5 meV per formula unit (6% of that difference), and HSE06's by up to 4 meV (1% of that one).", "The learned potential slightly favours polar forms. Of the first 135 cells that were searched again from another seed, two ended lower, by 1 and 4 meV per formula unit. "], "a_formula_unit_could_split_into": {"perovskite SrTiO₃": 0.75, "perovskite SrZrO₃": 0.25}, "its energy over the compounds into which it could split, in meV per formula unit": {"r²SCAN+rVV10": 63.4, "PBEsol": 60.0, "LDA": 65.2, "HSE06": 63.5, "methods_agree_on_the_sign": "yes"}, "each_phase_in_r²SCAN+rVV10": {"perovskite": {"space_group": "P-1", "a_b_c_A": [3.936, 3.97, 3.943], "volume_per_formula_unit_A3": 61.62, "mean_bond_A_and_coordination": {"Sr": [2.738, 10.7], "Ti": [1.96, 6.0], "Zr": [2.068, 6.0]}, "framework's_bonds": {"ideal": 48, "lost": 0, "new": 0}, "largest_shift_from_an_ideal_site_A": 0.31, "HSE06_gap_eV": 3.8}, "perovskite SrTiO₃": {"space_group": "Cc", "a_b_c_A": [3.899, 3.899, 3.894], "volume_per_formula_unit_A3": 59.2, "mean_bond_A_and_coordination": {"Sr": [2.743, 11.7], "Ti": [1.949, 5.9]}, "framework's_bonds": {"ideal": 24, "lost": 0, "new": 0}, "largest_shift_from_an_ideal_site_A": 0.13, "HSE06_gap_eV": 3.49}, "perovskite SrZrO₃": {"space_group": "Pnma", "a_b_c_A": [4.103, 4.103, 4.095], "volume_per_formula_unit_A3": 68.93, "mean_bond_A_and_coordination": {"Sr": [2.671, 7.8], "Zr": [2.097, 6.0]}, "framework's_bonds": {"ideal": 24, "lost": 0, "new": 0}, "largest_shift_from_an_ideal_site_A": 0.45, "HSE06_gap_eV": 5.35}}, "run_times": ["a search with the learned potential PET-MAD, 3 runs (20 to 40 atoms): 70 to 210 s each on 16 vCPUs (AMD EPYC, Intel Xeon).", "PBEsol relaxation in VASP, 4 runs (40 atoms): 264 to 759 s each on 32 vCPUs (AMD EPYC, Intel Xeon).", "PBEsol forces on displaced atoms in VASP, 8 runs (40 atoms): 1,143 to 4,428 s each on 32 vCPUs (AMD EPYC, Intel Xeon).", "r²SCAN+rVV10 relaxation in VASP (40 atoms): 932 s on 32 vCPUs (Intel Xeon).", "PBEsol permittivity and Born charges by perturbation theory in VASP, 2 runs (40 atoms): 1,505 to 2,383 s each on 32 vCPUs (AMD EPYC, Intel Xeon).", "r²SCAN+rVV10 forces on displaced atoms in VASP, 4 runs (40 atoms): 855 to 1,186 s each on 32 vCPUs (AMD EPYC).", "LDA relaxation in VASP (40 atoms): 1,081 s on 32 vCPUs (AMD EPYC).", "LDA forces on displaced atoms in VASP, 5 runs (40 atoms): 291 to 2,043 s each on 32 vCPUs (AMD EPYC, Intel Xeon).", "r²SCAN+rVV10 relaxation under constant forces in VASP, 2 runs (40 atoms): 860 to 1,407 s each on 32 vCPUs (AMD EPYC, Intel Xeon).", "r²SCAN+rVV10 levels on a fine mesh in VASP (40 atoms): 813 s on 32 vCPUs (AMD EPYC).", "PBEsol relaxation under constant forces in VASP (40 atoms): 907 s on 32 vCPUs (Intel Xeon).", "PBEsol levels on a fine mesh in VASP, 2 runs (40 atoms): 366 to 568 s each on 32 vCPUs (AMD EPYC, Intel Xeon).", "LDA permittivity and Born charges by perturbation theory in VASP (40 atoms): 2,344 s on 32 vCPUs (AMD EPYC).", "LDA relaxation under constant forces in VASP (40 atoms): 392 s on 32 vCPUs (Intel Xeon).", "LDA levels on a fine mesh in VASP (40 atoms): 758 s on 32 vCPUs (AMD EPYC).", "HSE06 single point in VASP, 3 runs (20 to 40 atoms): 371 to 921 s each on 32 vCPUs (AMD EPYC).", "dielectric-dependent hybrid single point in VASP (40 atoms): 1,244 s on 32 vCPUs (AMD EPYC).", "PBEsol relaxation in VASP, 4 runs (20 atoms): 110 to 316 s each on 16 vCPUs (AMD EPYC).", "PBEsol forces on displaced atoms in VASP, 4 runs (20 atoms): 511 to 1,289 s each on 16 vCPUs (AMD EPYC, Intel Xeon).", "r²SCAN+rVV10 relaxation in VASP, 3 runs (20 atoms): 293 to 1,237 s each on 16 vCPUs (AMD EPYC).", "PBEsol permittivity and Born charges by perturbation theory in VASP, 2 runs (20 atoms): 721 to 1,308 s each on 16 vCPUs (AMD EPYC).", "r²SCAN+rVV10 forces on displaced atoms in VASP, 5 runs (20 atoms): 593 to 840 s each on 16 vCPUs (AMD EPYC, Intel Xeon).", "LDA relaxation in VASP, 2 runs (20 atoms): 265 to 856 s each on 16 vCPUs (AMD EPYC).", "LDA forces on displaced atoms in VASP, 4 runs (20 atoms): 135 to 689 s each on 16 vCPUs (AMD EPYC).", "PBEsol levels on a fine mesh in VASP, 2 runs (20 atoms): 176 to 223 s each on 16 vCPUs (AMD EPYC)."]}